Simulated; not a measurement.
{"series": "Nb clusters on bare wurtzite ZnO(10-10)", "what_changes": "the number of atoms", "about": "These values are gathered from the members' own records, and the series may have further members that aren't given here. A pair of members is compared in the methods that have both. The methods disagree on it if two put it in opposite orders, each by more than any stated margin, and it's otherwise too close to tell if one is within that margin. Signs are counted likewise. A percentage is null where the mean size is within the margin. Agreement between methods doesn't show that they're right.", "quantities": [{"quantity": "binding of the last atom, against a lone adatom, in eV", "methods_and_checks": ["Slab DFT in our DFT code, on the lowest flat and heaped clusters that a search with learned potentials and DFT found. Each semilocal method relaxed those, and any hybrid's or VASP's values are single points. A positive binding is a gain. One that breaks or much stretches a bond of the slab counts as reacted, and is used only where no other was found, or where most clusters react. A cluster is heaped if an atom sits on top of others, or stands over 1.2 Å above one and clearly further from the slab, so an upright one counts. Any other is called flat, and can be tilted, puckered or even three-dimensional. Either may be a saddle. This method missed our own marks against measurements. In r²SCAN+rVV10, dimers' binding on metals had a median error of 47% (0.09 eV; always guessing the measured median gives 34%), too strong in 6 of 14, with the right sign in 10 of 11 changes over 0.1 eV. Lone atoms' binding, nearly all on metals, had a median error of 26% (0.53 eV; always guessing the measured median gives 15%), too strong in 21 of 26, with the right sign in 48 of 62 changes over 0.1 eV. Whether the flat cluster of six is the lower gave the observed wetting in 50 of 59 pairs, and wrongly said 'wets' in 9 and 'does not wet' in 0, while guessing that metals alone are wetted gets 50. No nitride, silica or passivated face was among these. The search can miss a form's lowest cluster, and the slab, its mesh or a sheet's cell can be too small. A search of twice the effort from another seed, on 25 random pairs whose surface mostly stays intact, ended over 0.1 eV lower for 8 of 129 structures and as much higher for 1 (by at most 1.2 eV, or 11% of that one's binding against free atoms). It found 6 forms that the first hadn't, and missed 3. With a denser mesh (and a metal one layer thicker) or a wider sheet, the binding per atom of 12 clusters of four against free atoms moved by at most 0.09 eV (2%). Heaped less flat moved by at most 0.11 eV (10% of its mean size), but for one case whose new search missed the lowest heap, by 2.0 eV."], "members": [{"member": "2 atoms", "note": "A reacted structure lies 3.0 eV lower in r²SCAN+rVV10. Its own record lists doubts.", "r²SCAN+rVV10": 2.16, "HSE06+D3(BJ)": 1.98}, {"member": "3 atoms", "note": "Its flat form's atoms differ in height by 1.1 Å, so that form isn't a level layer. A reacted structure lies 2.6 eV lower in r²SCAN+rVV10. Its own record lists doubts.", "r²SCAN+rVV10": 1.82}, {"member": "4 atoms", "note": "Its flat form's atoms differ in height by 1.1 Å, so that form isn't a level layer. A reacted structure lies 3.2 eV lower in r²SCAN+rVV10. Its own record lists doubts.", "r²SCAN+rVV10": 1.6, "PBEsol": 1.39, "rev-vdW-DF2": 1.56}, {"member": "5 atoms", "note": "Its flat form's atoms differ in height by 0.8 Å, so that form isn't a level layer. A reacted structure lies 4.3 eV lower in r²SCAN+rVV10. Its own record lists doubts.", "r²SCAN+rVV10": 1.72, "PBEsol": 2.48, "rev-vdW-DF2": 1.97}, {"member": "6 atoms", "note": "Its flat form's atoms differ in height by 0.8 Å, so that form isn't a level layer. A reacted structure lies 2.8 eV lower in r²SCAN+rVV10. Its own record lists doubts.", "r²SCAN+rVV10": 2.22, "PBEsol": 2.98, "rev-vdW-DF2": 2.49}], "agreement": {"margin": 0.05, "all methods": {"on_each_member's_sign": {"agree": 4, "disagree": 0}, "on_each_pair's_order": {"agree": 3, "disagree": 0}}, "PBEsol against r²SCAN+rVV10": {"on_each_member's_sign": {"agree": 3, "disagree": 0}, "on_each_pair's_order": {"agree": 3, "disagree": 0}, "mean_difference": 0.437, "mean_absolute_difference_as_percent_of_the_mean_size": 31.2, "mean_absolute_difference_in_changes_between_members_as_percent_of_their_mean_size": 156.5}, "rev-vdW-DF2 against r²SCAN+rVV10": {"on_each_member's_sign": {"agree": 3, "disagree": 0}, "on_each_pair's_order": {"agree": 3, "disagree": 0}, "mean_difference": 0.16, "mean_absolute_difference_as_percent_of_the_mean_size": 10.1, "mean_absolute_difference_in_changes_between_members_as_percent_of_their_mean_size": 50.0}}}, {"quantity": "energy per atom over the bulk metal, in eV", "methods_and_checks": ["Slab DFT in our DFT code, on the lowest flat and heaped clusters that a search with learned potentials and DFT found. Each semilocal method relaxed those, and any hybrid's or VASP's values are single points. A positive binding is a gain. One that breaks or much stretches a bond of the slab counts as reacted, and is used only where no other was found, or where most clusters react. A cluster is heaped if an atom sits on top of others, or stands over 1.2 Å above one and clearly further from the slab, so an upright one counts. Any other is called flat, and can be tilted, puckered or even three-dimensional. Either may be a saddle. This method missed our own marks against measurements. In r²SCAN+rVV10, dimers' binding on metals had a median error of 47% (0.09 eV; always guessing the measured median gives 34%), too strong in 6 of 14, with the right sign in 10 of 11 changes over 0.1 eV. Lone atoms' binding, nearly all on metals, had a median error of 26% (0.53 eV; always guessing the measured median gives 15%), too strong in 21 of 26, with the right sign in 48 of 62 changes over 0.1 eV. Whether the flat cluster of six is the lower gave the observed wetting in 50 of 59 pairs, and wrongly said 'wets' in 9 and 'does not wet' in 0, while guessing that metals alone are wetted gets 50. No nitride, silica or passivated face was among these. The search can miss a form's lowest cluster, and the slab, its mesh or a sheet's cell can be too small. A search of twice the effort from another seed, on 25 random pairs whose surface mostly stays intact, ended over 0.1 eV lower for 8 of 129 structures and as much higher for 1 (by at most 1.2 eV, or 11% of that one's binding against free atoms). It found 6 forms that the first hadn't, and missed 3. With a denser mesh (and a metal one layer thicker) or a wider sheet, the binding per atom of 12 clusters of four against free atoms moved by at most 0.09 eV (2%). Heaped less flat moved by at most 0.11 eV (10% of its mean size), but for one case whose new search missed the lowest heap, by 2.0 eV."], "members": [{"member": "2 atoms", "note": "A reacted structure lies 3.0 eV lower in r²SCAN+rVV10. Its own record lists doubts.", "r²SCAN+rVV10": 2.25}, {"member": "3 atoms", "note": "Its flat form's atoms differ in height by 1.1 Å, so that form isn't a level layer. A reacted structure lies 2.6 eV lower in r²SCAN+rVV10. Its own record lists doubts.", "r²SCAN+rVV10": 2.01, "PBEsol": 1.98, "rev-vdW-DF2": 1.92}, {"member": "4 atoms", "note": "Its flat form's atoms differ in height by 1.1 Å, so that form isn't a level layer. A reacted structure lies 3.2 eV lower in r²SCAN+rVV10. Its own record lists doubts.", "r²SCAN+rVV10": 1.94, "PBEsol": 2.08, "rev-vdW-DF2": 1.88}, {"member": "5 atoms", "note": "Its flat form's atoms differ in height by 0.8 Å, so that form isn't a level layer. A reacted structure lies 4.3 eV lower in r²SCAN+rVV10. Its own record lists doubts.", "r²SCAN+rVV10": 1.87, "PBEsol": 1.92, "rev-vdW-DF2": 1.78}, {"member": "6 atoms", "note": "Its flat form's atoms differ in height by 0.8 Å, so that form isn't a level layer. A reacted structure lies 2.8 eV lower in r²SCAN+rVV10. Its own record lists doubts.", "r²SCAN+rVV10": 1.75, "PBEsol": 1.74, "rev-vdW-DF2": 1.62}], "agreement": {"margin": 0.04, "all methods": {"on_each_member's_sign": {"agree": 4, "disagree": 0}, "on_each_pair's_order": {"agree": 5, "disagree": 1}}, "PBEsol against r²SCAN+rVV10": {"on_each_member's_sign": {"agree": 4, "disagree": 0}, "on_each_pair's_order": {"agree": 5, "disagree": 1}, "mean_difference": 0.0375, "mean_absolute_difference_as_percent_of_the_mean_size": 3.0, "mean_absolute_difference_in_changes_between_members_as_percent_of_their_mean_size": 67.1}, "rev-vdW-DF2 against r²SCAN+rVV10": {"on_each_member's_sign": {"agree": 4, "disagree": 0}, "on_each_pair's_order": {"agree": 5, "disagree": 0, "too_close_to_tell": 1}, "mean_difference": -0.0925, "mean_absolute_difference_as_percent_of_the_mean_size": 4.9, "mean_absolute_difference_in_changes_between_members_as_percent_of_their_mean_size": 24.7}}}, {"quantity": "heaped less flat, for the whole cluster (positive if flat is lower), in eV", "methods_and_checks": ["Slab DFT in our DFT code, on the lowest flat and heaped clusters that a search with learned potentials and DFT found. Each semilocal method relaxed those, and any hybrid's or VASP's values are single points. A positive binding is a gain. One that breaks or much stretches a bond of the slab counts as reacted, and is used only where no other was found, or where most clusters react. A cluster is heaped if an atom sits on top of others, or stands over 1.2 Å above one and clearly further from the slab, so an upright one counts. Any other is called flat, and can be tilted, puckered or even three-dimensional. Either may be a saddle. This method missed our own marks against measurements. In r²SCAN+rVV10, dimers' binding on metals had a median error of 47% (0.09 eV; always guessing the measured median gives 34%), too strong in 6 of 14, with the right sign in 10 of 11 changes over 0.1 eV. Lone atoms' binding, nearly all on metals, had a median error of 26% (0.53 eV; always guessing the measured median gives 15%), too strong in 21 of 26, with the right sign in 48 of 62 changes over 0.1 eV. Whether the flat cluster of six is the lower gave the observed wetting in 50 of 59 pairs, and wrongly said 'wets' in 9 and 'does not wet' in 0, while guessing that metals alone are wetted gets 50. No nitride, silica or passivated face was among these. The search can miss a form's lowest cluster, and the slab, its mesh or a sheet's cell can be too small. A search of twice the effort from another seed, on 25 random pairs whose surface mostly stays intact, ended over 0.1 eV lower for 8 of 129 structures and as much higher for 1 (by at most 1.2 eV, or 11% of that one's binding against free atoms). It found 6 forms that the first hadn't, and missed 3. With a denser mesh (and a metal one layer thicker) or a wider sheet, the binding per atom of 12 clusters of four against free atoms moved by at most 0.09 eV (2%). Heaped less flat moved by at most 0.11 eV (10% of its mean size), but for one case whose new search missed the lowest heap, by 2.0 eV."], "members": [{"member": "3 atoms", "note": "Its flat form's atoms differ in height by 1.1 Å, so that form isn't a level layer. A reacted structure lies 2.6 eV lower in r²SCAN+rVV10. Its own record lists doubts.", "r²SCAN+rVV10": 1.08, "PBEsol": -0.49}, {"member": "4 atoms", "note": "Its flat form's atoms differ in height by 1.1 Å, so that form isn't a level layer. A reacted structure lies 3.2 eV lower in r²SCAN+rVV10. Its own record lists doubts.", "r²SCAN+rVV10": 0.76, "PBEsol": 0.35, "rev-vdW-DF2": 0.55, "HSE06+D3(BJ)": 1.01}, {"member": "5 atoms", "note": "Its flat form's atoms differ in height by 0.8 Å, so that form isn't a level layer. A reacted structure lies 4.3 eV lower in r²SCAN+rVV10. Its own record lists doubts.", "r²SCAN+rVV10": 0.07, "PBEsol": -0.56, "rev-vdW-DF2": -0.33}, {"member": "6 atoms", "note": "Its flat form's atoms differ in height by 0.8 Å, so that form isn't a level layer. A reacted structure lies 2.8 eV lower in r²SCAN+rVV10. Its own record lists doubts.", "r²SCAN+rVV10": 0.02, "PBEsol": -0.67, "rev-vdW-DF2": -0.4, "HSE06+D3(BJ)": 0.32}], "agreement": {"margin": 0.05, "all methods": {"on_each_member's_sign": {"agree": 1, "disagree": 3}, "on_each_pair's_order": {"agree": 4, "disagree": 1, "too_close_to_tell": 1}}, "PBEsol against r²SCAN+rVV10": {"on_each_member's_sign": {"agree": 1, "disagree": 2, "too_close_to_tell": 1}, "on_each_pair's_order": {"agree": 4, "disagree": 1, "too_close_to_tell": 1}, "mean_difference": -0.825, "mean_absolute_difference_as_percent_of_the_mean_size": 171.0, "mean_absolute_difference_in_changes_between_members_as_percent_of_their_mean_size": 91.5}, "rev-vdW-DF2 against r²SCAN+rVV10": {"on_each_member's_sign": {"agree": 1, "disagree": 1, "too_close_to_tell": 1}, "on_each_pair's_order": {"agree": 2, "disagree": 0, "too_close_to_tell": 1}, "mean_difference": -0.343, "mean_absolute_difference_as_percent_of_the_mean_size": 121.2, "mean_absolute_difference_in_changes_between_members_as_percent_of_their_mean_size": 28.4}, "HSE06+D3(BJ) against r²SCAN+rVV10": {"on_each_member's_sign": {"agree": 1, "disagree": 0, "too_close_to_tell": 1}, "on_each_pair's_order": {"agree": 1, "disagree": 0}, "mean_difference": 0.275, "mean_absolute_difference_as_percent_of_the_mean_size": 70.5, "mean_absolute_difference_in_changes_between_members_as_percent_of_their_mean_size": 6.8}}}]}